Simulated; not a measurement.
{"material": "amorphous Si₅₈Y₄₂ oxide", "family": "silicate, aluminate and oxynitride glasses", "design": {"Al": 0, "Mg": 0, "Sr": 0, "La": 0, "Y": 42, "Sc": 0, "Ta": 0, "Ti": 0, "nitrogen": 0}, "nominal_atomic_percent": {"Si": 20.79, "Y": 15.05, "O": 64.16}, "method": "One small cell of this glass, which a learned potential quenched from the melt. r²SCAN in the DFT code relaxed the atoms without spin, in a cell whose volume the potential had set, and HSE06 was run on the result. A gap lies between a cell's highest filled and lowest empty levels at Γ, so tail and defect states count. The formation energy is from the elements' crystals and O₂ and N₂ molecules, with no correction. The quench is many orders of magnitude faster than any real melt's, and the glass has no hydrogen or pores, so a deposited film may be denser or lighter. This composition may crystallise or unmix when it is really melted.", "check_against_measurements": "None of these values has been checked against measurements.", "atoms_in_the_cell": {"O": 50, "Si": 16, "Y": 12}, "shows_crystalline_order": false, "formation_energy_ev_per_atom": -3.295, "r2scan_gap_ev": 4.797, "hse06_gap_ev": 5.834, "relaxation": {"converged": true, "steps": 8, "energy_change_ev": -0.096, "largest_force_left_ev_per_angstrom": 0.022}, "structure_from_the_learned_potential": {"cubic_cell_side_angstrom": 10.269, "positions_angstrom": {"O": [[7.023, 8.561, 4.727], [9.184, 5.366, 0.006], [9.356, 5.931, 7.827], [9.695, 4.85, 2.479], [1.591, 4.675, 0.018], [3.984, 2.503, 6.452], [3.019, 6.645, 10.119], [8.177, 9.133, 7.627], [9.283, 3.286, 8.834], [3.148, 0.54, 8.369], [5.48, 1.686, 8.363], [6.48, 7.757, 2.372], [4.341, 7.629, 5.297], [9.277, 3.669, 4.885], [6.581, 5.132, 2.116], [4.374, 7.273, 7.877], [0.719, 5.467, 4.83], [6.047, 2.544, 1.703], [1.747, 1.878, 4.681], [10.144, 7.997, 5.738], [4.54, 10.033, 0.911], [3.099, 1.052, 2.539], [1.412, 2.982, 2.347], [2.799, 8.637, 1.875], [8.441, 6.175, 4.175], [2.072, 6.888, 6.547], [0.527, 7.484, 1.368], [8.779, 8.779, 2.665], [8.169, 0.31, 9.753], [0.863, 0.977, 10.028], [0.602, 0.357, 2.939], [2.552, 9.537, 5.531], [7.444, 2.756, 6.598], [4.693, 4.177, 3.533], [4.871, 10.213, 6.364], [8.804, 8.109, 10.071], [4.548, 9.565, 3.692], [8.654, 1.866, 1.667], [6.562, 5.769, 6.031], [1.617, 8.883, 9.165], [3.907, 5.155, 6.189], [9.026, 1.133, 5.559], [7.215, 2.397, 3.994], [2.571, 5.937, 2.254], [4.226, 4.348, 0.907], [0.601, 0.524, 7.466], [6.837, 0.212, 2.562], [1.594, 7.681, 3.901], [6.201, 8.998, 9.481], [7.031, 4.751, 8.78]], "Si": [[4.086, 9.295, 5.244], [7.241, 8.964, 3.177], [1.054, 7.02, 5.283], [9.571, 5.009, 4.06], [1.652, 1.591, 3.071], [3.72, 6.719, 6.558], [2.893, 5.297, 0.742], [7.316, 1.78, 2.53], [1.539, 0.205, 8.751], [8.243, 2.496, 5.237], [3.768, 9.888, 2.304], [4.314, 1.177, 7.326], [1.826, 7.399, 2.326], [7.784, 9.026, 9.182], [8.628, 4.812, 8.81], [5.379, 4.068, 2.049]], "Y": [[8.416, 6.612, 1.702], [2.977, 3.685, 4.821], [8.856, 1.345, 7.843], [0.564, 10.163, 5.245], [3.941, 8.484, 9.557], [9.85, 9.904, 1.119], [5.781, 4.085, 7.179], [0.641, 6.786, 9.438], [5.987, 6.297, 4.05], [10.222, 3.414, 0.806], [6.049, 0.911, 10.268], [8.116, 7.327, 6.299]]}}, "structure_relaxed_by_dft": {"cubic_cell_side_angstrom": 10.269, "positions_angstrom": {"O": [[7.029, 8.56, 4.733], [9.184, 5.372, 0.021], [9.33, 5.93, 7.848], [9.705, 4.868, 2.486], [1.586, 4.711, 0.029], [4.006, 2.494, 6.453], [3.071, 6.635, 10.119], [8.182, 9.126, 7.648], [9.276, 3.29, 8.87], [3.147, 0.529, 8.333], [5.484, 1.647, 8.365], [6.472, 7.752, 2.376], [4.344, 7.643, 5.259], [9.233, 3.647, 4.847], [6.578, 5.122, 2.113], [4.413, 7.254, 7.828], [0.675, 5.456, 4.873], [6.039, 2.54, 1.712], [1.715, 1.899, 4.679], [10.142, 7.997, 5.771], [4.521, 10.038, 0.901], [3.082, 1.062, 2.555], [1.446, 3.012, 2.348], [2.803, 8.642, 1.921], [8.433, 6.195, 4.172], [2.097, 6.894, 6.511], [0.554, 7.493, 1.353], [8.771, 8.771, 2.681], [8.161, 0.331, 9.762], [0.827, 0.922, 9.967], [0.592, 0.394, 2.93], [2.563, 9.561, 5.475], [7.468, 2.78, 6.644], [4.677, 4.166, 3.523], [4.88, 10.195, 6.358], [8.798, 8.129, 10.092], [4.578, 9.602, 3.68], [8.652, 1.897, 1.722], [6.592, 5.746, 6.023], [1.673, 8.841, 9.103], [3.943, 5.174, 6.136], [9.018, 1.127, 5.569], [7.151, 2.364, 4.039], [2.602, 5.948, 2.258], [4.223, 4.339, 0.901], [0.619, 0.483, 7.419], [6.852, 0.202, 2.543], [1.526, 7.657, 3.891], [6.211, 8.999, 9.502], [7.022, 4.754, 8.8]], "Si": [[4.095, 9.309, 5.216], [7.233, 8.949, 3.181], [1.031, 7.007, 5.292], [9.544, 5.013, 4.068], [1.644, 1.619, 3.073], [3.732, 6.73, 6.515], [2.903, 5.305, 0.75], [7.295, 1.777, 2.562], [1.547, 0.162, 8.71], [8.213, 2.48, 5.255], [3.763, 9.904, 2.308], [4.331, 1.158, 7.312], [1.838, 7.398, 2.334], [7.793, 9.048, 9.196], [8.62, 4.813, 8.835], [5.374, 4.065, 2.05]], "Y": [[8.417, 6.618, 1.721], [2.983, 3.653, 4.845], [8.909, 1.354, 7.856], [0.552, 10.149, 5.217], [3.972, 8.454, 9.523], [9.814, 9.938, 1.139], [5.799, 4.124, 7.187], [0.635, 6.784, 9.439], [5.968, 6.281, 4.049], [10.218, 3.442, 0.832], [6.046, 0.915, 0.005], [8.101, 7.33, 6.309]]}}, "run_times": ["a learned potential's quench at 7 K/ps in LAMMPS, 4 melts to a run, 4 runs (399 atoms): 2,358 to 3,654 s each on 4 vCPUs (AMD EPYC).", "a learned potential's quench of 6 small cells in LAMMPS (81 atoms): 161 s on 4 vCPUs (Intel Xeon).", "r²SCAN relaxation, 6 runs (78 to 81 atoms): 40 to 55 s each on 16 vCPUs (AMD EPYC, Intel Xeon).", "r²SCAN single point, 6 runs (78 to 81 atoms): 6 to 11 s each on 16 vCPUs (AMD EPYC, Intel Xeon).", "HSE06 single point, 6 runs (78 to 81 atoms): 20 to 54 s each on 16 vCPUs (Intel Xeon)."]}